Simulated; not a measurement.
{"material": "P-62m Pd₂Si(11-21) on I-42d CuAlTe₂(110)", "family": "metals on semiconductors and insulators", "design": {"substrate": "CuAlTe2", "film": "Pd2Si", "fit": 1}, "method": "One abrupt interface between two stoichiometric slabs in vacuum, at 0 K, with the film strained to the substrate. Indices are on the axes of each space group's standard setting. Each crystal was relaxed beforehand in r²SCAN+rVV10 in VASP. The learned potential PET-MAD ranked its faces and endings, and with D3 chose the arrangement, and but for magnetic metals and some other magnets set the film's thinning and inner displacements and each slab's far face, which DFT holds as they are. r²SCAN+rVV10 in our DFT code (PAW, 480 eV, dipole correction) relaxed up to 6 Å on each side of the interface, and the same atoms of each slab alone, for up to three pairs of endings. The values are those of the pair with the highest work of separation less the cost of its two cuts, which is the potential's less what the bare slabs gain in DFT. Band edges are those of the unstrained bulk crystals in HSE06, plus any spin–orbit shift from r²SCAN in VASP, lined up by the atoms' potentials in each slab's middle, and followed to the interface along any field there.", "check_against_measurements": {"summary": "The barriers were compared with published measurements on 249 pairs, whatever face was measured and with a pair's two barriers related by its measured gap, and were 0.45 eV off for electrons and 0.53 for holes (root mean square), with the largest misses on wide gaps. Their differences between two substrates under one metal beat predicting none, though for electrons only narrowly without the gaps of over 5 eV, but those between two metals on one substrate didn't: they were 0.44 eV off against 0.38, though 70% of those measured at 0.2 eV or more had the right sign. The works were compared with those of 62 pairs, mostly from liquid drops on ceramics or glass and then raised by 28% (the median by which the solid metals' calculated surface energies exceed their liquids' measured surface tensions), and were 0.76 J/m² too high on average, most of all on nitrides, SiC and diamond, and their differences were worse than predicting none (1.04 against 0.54 J/m²). The dipole is unchecked. Where two metals' barriers were calculated to differ by 0.65 eV or more, the measured difference was typically a third of that, so a ranking of metals is the calculation's, and may not hold in real contacts. The 25 electron barriers that were calculated at 0.6 eV or less, with 1.5 eV or more for holes, were 0.5 eV too low on average. About a fifth of the library was added after this comparison: most of its magnets, ordered alloys and semimetals, every crystal of over 24 atoms, and those with Pr, Nd or a noble gas. Eleven electron barriers with those metals, seven of them Cr's, were then 0.77 eV off, or 0.43 without Cr on BN, which was 2.2 eV too low. Three more were stopped unfinished.", "properties": {"electron barrier": {"bar": "missed, with an error in a change of substrate of 0.63 eV, against a bar of 0.40 and 1.31 for predicting no change", "least_change_taken_as_resolved": "0.65 eV"}, "hole barrier": {"bar": "missed, with an error in a change of substrate of 0.80 eV, against a bar of 0.40 and 1.71 for predicting no change", "least_change_taken_as_resolved": "0.8 eV"}}, "failed": {"a barrier's change between two metals on one substrate": "an error of 0.44 eV, against a bar of 0.40 and 0.38 for predicting no change", "work of separation": "an error in a change of 1.04 J/m², against a bar of 0.45 and 0.54 for predicting no change"}}, "known_limit": "Against measurements of liquid metals on crystals with a gap, this method's works of separation did worse than predicting no change. They are those of ideal, clean faces, and can be many times the measured ones, above all on diamond, SiC and nitrides. Our DFT code often warns that a k-mesh, which is shifted off Γ, lacks the crystal's symmetry. For 107 bulk crystals with that warning, the HSE06 gaps were within 0.1 eV of VASP's. Its effect on the slabs is untested.", "warnings": ["Nothing tests how far the two crystals would react in time, or whether this interface could be grown. Other faces, endings or oxygen contents can give very different values."], "substrate": {"formula": "CuAlTe2", "space_group": "I-42d", "lattice_lengths_A": [6.017, 6.017, 11.96], "face": "(110)", "cells_in_the_ending": 1, "outer_planes_before_relaxing": "CuAlTe₂, CuAlTe₂ at 2.2 Å", "on_the_relaxed_bare_face": "each element's outermost atom lies at a depth of 0.0 Å for Te, 1.0 Å for Cu and 1.1 Å for Al", "hse06_gap_eV": 2.11, "r2scan_rvv10_gap_without_spin_orbit_coupling_eV": 1.69, "spin_orbit_coupling_included": true, "bare_ionisation_energy_eV": 5.32, "bare_electron_affinity_eV": 3.21}, "film": {"formula": "Pd2Si", "space_group": "P-62m", "lattice_lengths_A": [6.466, 6.466, 3.492], "face": "(11-21)", "cells_in_the_ending": 1, "outer_planes_before_relaxing": "Pd₂Si₂, Pd₃ at 0.6 Å, PdSi at 1.2 Å, Pd₂Si₂ at 2.5 Å", "on_the_relaxed_bare_face": "each element's outermost atom lies at a depth of 0.0 Å for Si and 0.0 Å for Pd", "note": "The lattice lengths are the unstrained crystal's, and the bare levels the strained film's.", "bare_work_function_eV": 5.1}, "fit": "2 cells of Pd₂Si(11-21) on 2 of CuAlTe₂(110), with [2-1-1-3] along [1-11], in 101.8 Å² and 162 atoms; the film is strained by −0.1% and −4.5% in the plane and +2.5% along its normal", "values": {"electron_barrier_eV": 1.42, "hole_barrier_eV": 0.69, "work_of_separation_J_per_m2": 1.18, "shortest_distance_across_A": 2.36, "interface_dipole_eV": 0.46}, "standard_errors": {}, "definitions": {"electron_barrier_eV": "The substrate's conduction edge less the Fermi level.", "hole_barrier_eV": "The Fermi level less the substrate's valence edge.", "work_of_separation_J_per_m2": "The energy to part the interface into two relaxed slabs, with the film still strained.", "shortest_distance_across_A": "The shortest distance between an atom of the substrate and one of the film.", "interface_dipole_eV": "How far joining raises the film's levels against the substrate's, from where a common vacuum level puts them."}, "search": ["the learned potential PET-MAD, with D3's dispersion, relaxed 32 placings, and has a work of separation of 1.25 J/m² for this one", "CuAlTe₂ ends, before relaxing and in one cell of its face, in CuAlTe₂, CuAlTe₂ at 2.2 Å", "Pd₂Si ends, before relaxing and in one cell of its face, in Pd₂Si₂, Pd₃ at 0.6 Å, PdSi at 1.2 Å, Pd₂Si₂ at 2.5 Å"], "other_endings": [], "bonding": "shortest distance across 2.36 Å (Si–Cu, the film's atom first); contacts within 1.17 times their covalent radii and 0.7 Å of both atoms' shortest: Si–Cu 2.9 per nm² at 2.36–2.71 Å, Pd–Al 4.9 per nm² at 2.43–2.89 Å, Pd–Cu 3.9 per nm² at 2.58–2.75 Å, Si–Te 2.0 per nm² at 2.66–2.79 Å, Pd–Te 3.9 per nm² at 2.67–2.93 Å", "structure": {"cell_A": [[7.339, 0.0, 0.0], [2.527, 13.868, 0.0], [0.0, 0.0, 43.2]], "symbols": "Te Cu Al Te Te Cu Al Te Te Cu Al Te Te Cu Al Te Te Cu Al Te Te Cu Al Te Te Cu Al Te Te Cu Al Te Te Cu Al Te Te Cu Al Te Te Cu Al Te Te Cu Al Te Te Cu Al Te Te Cu Al Te Te Cu Al Te Te Cu Al Te Te Cu Al Te Te Cu Al Te Si Pd Pd Pd Pd Pd Pd Si Si Si Pd Pd Pd Pd Pd Pd Si Si Si Pd Pd Pd Pd Pd Pd Si Si Si Pd Pd Pd Pd Pd Pd Si Si Si Pd Pd Pd Pd Pd Pd Si Si Si Pd Pd Pd Pd Pd Pd Si Si Si Pd Pd Pd Pd Pd Pd Si Si Si Pd Pd Pd Pd Pd Pd Si Si Si Pd Pd Pd Pd Pd Pd Si Si Si Pd Pd Pd Pd Pd Pd Si Si", "substrate_atoms": 72, "positions_from_the_learned_potential_A": [[2.34, 6.09, 6.91], [4.53, 7.24, 7.61], [1.87, 3.65, 7.7], [7.25, 2.57, 6.57], [6.15, 6.0, 9.08], [6.5, 3.4, 8.86], [8.58, 7.01, 9.07], [3.84, 2.68, 9.1], [7.4, 2.6, 11.16], [2.49, 3.47, 11.14], [4.92, 6.9, 11.2], [2.44, 6.05, 11.23], [3.66, 2.57, 13.28], [1.26, 6.93, 13.32], [6.14, 3.47, 13.32], [6.17, 6.1, 13.36], [2.5, 6.1, 15.41], [4.93, 6.93, 15.45], [2.47, 3.47, 15.45], [7.33, 2.57, 15.49], [6.13, 6.04, 17.54], [6.14, 3.47, 17.58], [1.26, 6.93, 17.58], [3.71, 2.63, 17.61], [7.4, 2.58, 19.62], [2.49, 3.41, 19.75], [4.96, 6.95, 19.7], [2.51, 6.0, 19.69], [3.62, 2.69, 21.94], [1.32, 7.0, 21.7], [6.1, 3.41, 21.73], [6.31, 6.02, 21.77], [2.66, 6.17, 23.7], [9.82, 13.73, 24.34], [2.56, 3.54, 24.34], [7.47, 2.43, 23.71], [7.28, 13.02, 6.91], [6.93, 0.31, 7.61], [6.81, 10.58, 7.7], [4.84, 9.5, 6.57], [3.75, 12.93, 9.08], [4.09, 10.33, 8.86], [3.65, 0.07, 9.07], [8.77, 9.62, 9.1], [4.99, 9.53, 11.16], [7.43, 10.41, 11.14], [9.86, 13.83, 11.2], [7.38, 12.98, 11.23], [8.6, 9.5, 13.28], [6.2, 13.87, 13.32], [3.73, 10.4, 13.32], [3.77, 13.03, 13.36], [7.44, 13.03, 15.41], [2.53, 13.87, 15.45], [7.4, 10.4, 15.45], [4.93, 9.5, 15.49], [3.72, 12.97, 17.54], [3.73, 10.4, 17.58], [6.2, 13.87, 17.58], [8.64, 9.56, 17.61], [4.97, 9.57, 19.66], [7.4, 10.4, 19.7], [2.55, 13.83, 19.74], [7.39, 12.97, 19.72], [8.59, 9.54, 21.79], [3.49, 0.17, 21.6], [3.71, 10.39, 21.82], [3.7, 13.01, 21.99], [7.34, 13.11, 23.61], [5.24, 6.29, 24.04], [7.41, 10.45, 23.99], [5.0, 9.31, 23.81], [5.29, 1.36, 36.55], [9.34, 13.51, 36.63], [3.74, 11.49, 36.07], [2.99, 1.83, 36.12], [6.48, 10.6, 36.14], [8.8, 9.02, 35.53], [6.77, 13.27, 35.51], [8.63, 11.5, 35.6], [4.17, 13.83, 35.64], [4.85, 10.32, 34.33], [5.15, 1.63, 34.1], [9.53, 13.52, 33.77], [2.54, 10.78, 33.63], [4.81, 12.6, 33.66], [7.16, 11.13, 33.36], [2.47, 1.4, 33.29], [6.91, 13.58, 32.98], [7.26, 2.02, 33.0], [3.29, 12.19, 31.84], [4.87, 10.41, 31.8], [5.4, 1.48, 31.33], [8.32, 12.63, 31.28], [0.73, 0.6, 31.26], [5.56, 12.92, 30.82], [2.23, 10.21, 30.83], [2.87, 1.55, 30.66], [6.97, 10.8, 30.68], [6.45, 0.22, 29.43], [3.22, 12.33, 29.31], [5.04, 10.33, 28.93], [4.17, 0.71, 28.78], [7.73, 9.43, 28.89], [1.44, 1.02, 28.59], [7.82, 12.11, 28.49], [2.55, 10.36, 28.19], [5.3, 12.73, 28.15], [4.95, 2.17, 26.92], [6.63, 0.41, 26.95], [3.29, 12.07, 26.37], [3.82, 9.49, 26.25], [6.01, 11.31, 26.38], [8.35, 9.82, 26.13], [4.0, 0.1, 26.04], [8.29, 12.2, 26.04], [1.61, 0.35, 26.06], [6.56, 8.3, 36.55], [8.08, 6.57, 36.63], [2.47, 4.56, 36.07], [4.25, 8.76, 36.12], [5.21, 3.67, 36.14], [7.54, 2.08, 35.53], [5.51, 6.33, 35.51], [7.36, 4.57, 35.6], [2.91, 6.9, 35.64], [3.59, 3.38, 34.33], [6.42, 8.57, 34.1], [8.27, 6.58, 33.77], [1.27, 3.85, 33.63], [3.55, 5.67, 33.66], [5.9, 4.2, 33.36], [3.74, 8.33, 33.29], [5.65, 6.64, 32.98], [8.53, 8.95, 33.0], [2.02, 5.25, 31.84], [3.61, 3.47, 31.8], [6.67, 8.42, 31.33], [7.05, 5.7, 31.28], [1.99, 7.53, 31.26], [4.28, 5.97, 30.88], [0.96, 3.27, 30.81], [4.1, 8.49, 30.69], [5.71, 3.87, 30.69], [7.74, 7.14, 29.43], [1.97, 5.4, 29.31], [3.79, 3.41, 28.93], [5.44, 7.61, 28.97], [6.42, 2.5, 28.87], [2.7, 7.91, 28.42], [6.56, 5.16, 28.37], [1.24, 3.46, 28.21], [4.1, 5.7, 28.26], [6.08, 9.07, 27.07], [7.61, 7.28, 26.93], [1.86, 5.15, 26.34], [2.59, 2.42, 26.5], [4.55, 4.35, 26.17], [7.1, 3.17, 26.24], [4.79, 7.03, 26.4], [6.67, 5.46, 25.77], [2.37, 7.64, 25.91]], "relaxed_positions_A": [[2.34, 6.09, 6.91], [4.53, 7.24, 7.61], [1.87, 3.65, 7.7], [7.25, 2.57, 6.57], [6.15, 6.0, 9.08], [6.5, 3.4, 8.86], [8.58, 7.01, 9.07], [3.84, 2.68, 9.1], [7.4, 2.6, 11.16], [2.49, 3.47, 11.14], [4.92, 6.9, 11.2], [2.44, 6.05, 11.23], [3.66, 2.57, 13.28], [1.26, 6.93, 13.32], [6.14, 3.47, 13.32], [6.17, 6.1, 13.36], [2.5, 6.1, 15.41], [4.93, 6.93, 15.45], [2.47, 3.47, 15.45], [7.33, 2.57, 15.49], [6.13, 6.04, 17.54], [6.14, 3.47, 17.58], [1.26, 6.93, 17.58], [3.71, 2.63, 17.61], [7.4, 2.6, 19.61], [2.49, 3.43, 19.75], [4.95, 6.95, 19.71], [2.49, 6.01, 19.7], [3.64, 2.71, 21.93], [1.3, 7.02, 21.71], [6.13, 3.42, 21.75], [6.29, 6.05, 21.81], [2.64, 6.19, 23.71], [9.79, 13.71, 24.38], [2.64, 3.51, 24.37], [7.53, 2.42, 23.72], [7.28, 13.02, 6.91], [6.93, 0.31, 7.61], [6.81, 10.58, 7.7], [4.84, 9.5, 6.57], [3.75, 12.93, 9.08], [4.09, 10.33, 8.86], [3.65, 0.07, 9.07], [8.77, 9.62, 9.1], [4.99, 9.53, 11.16], [7.43, 10.41, 11.14], [9.86, 13.83, 11.2], [7.38, 12.98, 11.23], [8.6, 9.5, 13.28], [6.2, 13.87, 13.32], [3.73, 10.4, 13.32], [3.77, 13.03, 13.36], [7.44, 13.03, 15.41], [2.53, 13.87, 15.45], [7.4, 10.4, 15.45], [4.93, 9.5, 15.49], [3.72, 12.97, 17.54], [3.73, 10.4, 17.58], [6.2, 13.87, 17.58], [8.64, 9.56, 17.61], [4.97, 9.57, 19.65], [7.39, 10.41, 19.69], [2.55, 13.85, 19.74], [7.39, 12.97, 19.72], [8.59, 9.55, 21.78], [3.5, 0.2, 21.57], [3.72, 10.42, 21.81], [3.72, 13.04, 21.96], [7.36, 13.13, 23.58], [5.17, 5.89, 24.09], [7.44, 10.48, 24.0], [5.01, 9.39, 23.82], [5.28, 1.38, 36.57], [9.32, 13.52, 36.65], [3.72, 11.51, 36.09], [2.97, 1.84, 36.14], [6.46, 10.61, 36.16], [8.78, 9.03, 35.54], [6.76, 13.28, 35.52], [8.61, 11.52, 35.62], [4.16, 13.85, 35.66], [4.84, 10.33, 34.34], [5.14, 1.65, 34.12], [9.51, 13.53, 33.79], [2.52, 10.79, 33.65], [4.79, 12.61, 33.67], [7.14, 11.14, 33.38], [2.46, 1.41, 33.3], [6.9, 13.59, 33.0], [7.24, 2.03, 33.02], [3.27, 12.2, 31.85], [4.86, 10.42, 31.82], [5.39, 1.5, 31.35], [8.3, 12.65, 31.29], [0.71, 0.61, 31.28], [5.55, 12.94, 30.83], [2.24, 10.21, 30.84], [2.84, 1.57, 30.66], [6.95, 10.81, 30.71], [6.43, 0.22, 29.45], [3.2, 12.33, 29.34], [5.06, 10.36, 28.93], [4.13, 0.72, 28.79], [7.74, 9.44, 28.92], [1.41, 1.01, 28.6], [7.78, 12.13, 28.5], [2.54, 10.36, 28.21], [5.27, 12.74, 28.13], [4.96, 2.15, 26.91], [6.61, 0.37, 26.96], [3.27, 12.05, 26.41], [3.86, 9.49, 26.3], [6.01, 11.31, 26.36], [8.38, 9.79, 26.14], [4.0, 0.09, 26.0], [8.29, 12.18, 26.03], [1.6, 0.32, 26.09], [6.54, 8.31, 36.57], [8.06, 6.59, 36.65], [2.46, 4.57, 36.09], [4.24, 8.78, 36.14], [5.2, 3.68, 36.16], [7.52, 2.09, 35.54], [5.49, 6.34, 35.52], [7.35, 4.58, 35.62], [2.89, 6.91, 35.66], [3.57, 3.39, 34.34], [6.4, 8.58, 34.12], [8.25, 6.59, 33.79], [1.25, 3.86, 33.65], [3.53, 5.68, 33.67], [5.88, 4.21, 33.38], [3.72, 8.35, 33.3], [5.63, 6.66, 33.0], [8.51, 8.97, 33.02], [2.01, 5.26, 31.85], [3.59, 3.48, 31.82], [6.65, 8.43, 31.35], [7.04, 5.71, 31.29], [1.97, 7.54, 31.28], [4.27, 5.99, 30.9], [0.95, 3.29, 30.82], [4.09, 8.5, 30.72], [5.69, 3.88, 30.69], [7.72, 7.14, 29.44], [1.96, 5.4, 29.33], [3.82, 3.44, 28.92], [5.43, 7.62, 28.98], [6.41, 2.5, 28.88], [2.71, 7.9, 28.44], [6.56, 5.17, 28.39], [1.25, 3.45, 28.23], [4.08, 5.73, 28.24], [6.12, 9.08, 27.08], [7.64, 7.28, 26.97], [1.88, 5.14, 26.34], [2.58, 2.4, 26.53], [4.55, 4.32, 26.18], [7.13, 3.13, 26.26], [4.85, 7.02, 26.38], [6.7, 5.43, 25.84], [2.4, 7.64, 25.93]], "largest_force_eV_per_A": 0.021}, "run_times": ["structure search with the learned potential PET-MAD and D3 (162 atoms): 277 s on 16 vCPUs (AMD EPYC).", "r²SCAN+rVV10 potentials and edges of a bulk crystal in our DFT code (8 atoms): 8 s on 16 vCPUs (AMD EPYC).", "HSE06 band edges of a bulk crystal in our DFT code (8 atoms): 17 s on 16 vCPUs (AMD EPYC).", "r²SCAN+rVV10 relaxation of a slab in our DFT code, 3 runs (72 to 162 atoms): 140 to 759 s each on 16 vCPUs (Intel Xeon).", "r²SCAN+rVV10 single point of a slab in our DFT code, 3 runs (72 to 162 atoms): 98 to 801 s each on 16 vCPUs (Intel Xeon)."]}